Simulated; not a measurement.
{"material": "amorphous Ge₂₁Sb₁₇Se₆₂", "family": "chalcogenide glasses", "design": {"Ge": 21, "As": 0, "Sb": 17, "Si": 0, "Ga": 0, "chalcogens": {"Se": 100}}, "nominal_atomic_percent": {"Ge": 21, "Sb": 17, "Se": 62.0}, "method": "One small cell of this glass, which a learned potential quenched from the melt. r²SCAN-D3 in the DFT code relaxed the atoms without spin, in a cell whose volume the potential had set, and HSE06 was run on the result. A gap lies between a cell's highest filled and lowest empty levels at Γ. The gap without tail states leaves about four orbitals per hundred atoms out of each band. The formation energy is from the elements' crystals, with no correction. The quench is many orders of magnitude faster than any real melt's, and the glass has no hydrogen or pores, so a deposited film may be denser or lighter. This composition may crystallise or unmix when it is really melted. In tests r²SCAN-D3 lowered the potential's resting cells by 20 to 75 meV/atom, so the potential's structures are approximate.", "check_against_measurements": "None of these values has been checked against measurements.", "atoms_in_the_cell": {"Ge": 17, "Sb": 14, "Se": 51}, "shows_crystalline_order": false, "formation_energy_ev_per_atom": -0.194, "r2scan_gap_ev": 1.185, "r2scan_gap_without_tail_states_ev": 1.971, "hse06_gap_ev": 1.617, "hse06_gap_without_tail_states_ev": 2.474, "relaxation": {"converged": true, "steps": 24, "energy_change_ev": -2.036, "largest_force_left_ev_per_angstrom": 0.054}, "structure_from_the_learned_potential": {"cubic_cell_side_angstrom": 13.674, "positions_angstrom": {"Ge": [[7.933, 1.789, 12.398], [8.539, 3.127, 4.865], [2.634, 10.762, 4.656], [12.079, 0.027, 10.354], [2.209, 4.17, 7.35], [3.735, 10.506, 11.209], [5.433, 2.087, 6.911], [9.808, 0.673, 9.397], [9.172, 0.835, 1.894], [12.59, 2.772, 8.323], [0.9, 11.751, 10.264], [5.409, 7.316, 2.69], [4.856, 8.239, 13.475], [11.004, 8.258, 1.17], [11.001, 11.25, 2.07], [4.943, 4.343, 9.449], [8.152, 13.205, 6.0]], "Sb": [[0.904, 9.145, 9.472], [6.708, 7.211, 10.014], [11.415, 4.352, 11.772], [10.413, 9.787, 5.394], [12.131, 4.495, 2.008], [5.699, 13.443, 0.104], [3.035, 7.297, 5.494], [4.53, 11.747, 7.314], [10.85, 8.282, 10.926], [8.602, 10.269, 8.738], [8.528, 5.888, 3.148], [1.757, 0.552, 3.532], [1.991, 3.163, 1.235], [0.993, 8.177, 12.245]], "Se": [[5.906, 5.898, 7.909], [9.346, 10.393, 11.247], [10.8, 13.196, 0.753], [8.0, 10.788, 5.44], [7.938, 12.905, 8.615], [5.849, 9.971, 12.129], [13.493, 12.985, 8.566], [0.997, 5.968, 6.404], [13.058, 12.327, 12.036], [0.892, 2.216, 7.103], [4.833, 10.099, 5.289], [11.69, 11.767, 4.274], [4.451, 9.32, 1.892], [10.092, 1.496, 4.011], [12.806, 5.798, 10.066], [13.336, 4.971, 13.419], [4.896, 1.951, 9.196], [3.155, 12.689, 10.498], [11.946, 6.963, 2.915], [0.488, 1.064, 1.317], [11.005, 10.522, 7.834], [5.69, 2.263, 13.012], [10.022, 6.98, 13.064], [9.824, 5.079, 5.279], [2.058, 12.065, 6.557], [12.612, 9.953, 0.816], [4.034, 3.678, 5.849], [9.216, 6.944, 9.326], [13.017, 2.297, 10.68], [6.412, 6.605, 0.643], [11.802, 5.001, 8.071], [6.977, 7.538, 4.428], [1.273, 8.862, 4.381], [6.883, 3.842, 3.355], [10.863, 1.445, 7.368], [0.714, 4.236, 3.241], [2.622, 4.873, 9.601], [9.219, 9.669, 1.955], [3.594, 5.952, 3.309], [5.459, 0.005, 5.666], [2.69, 11.98, 2.625], [3.475, 9.117, 9.266], [2.185, 10.325, 13.026], [9.253, 2.764, 0.461], [8.766, 2.653, 10.34], [3.789, 1.948, 2.699], [3.223, 6.832, 12.423], [7.721, 2.711, 7.051], [6.2, 5.015, 11.35], [7.786, 13.104, 12.259], [7.057, 13.567, 2.356]]}}, "structure_relaxed_by_dft": {"cubic_cell_side_angstrom": 13.674, "positions_angstrom": {"Ge": [[8.06, 1.84, 12.536], [8.602, 2.897, 4.912], [2.176, 10.822, 4.462], [11.872, 0.136, 10.424], [2.366, 4.195, 7.325], [3.614, 10.839, 10.975], [5.533, 2.134, 6.936], [9.568, 0.715, 9.42], [9.371, 0.702, 2.082], [12.91, 2.781, 8.497], [0.632, 11.798, 9.991], [5.526, 7.608, 2.481], [4.852, 8.724, 13.367], [11.136, 8.155, 1.17], [11.176, 11.08, 2.245], [5.069, 4.383, 9.527], [7.844, 12.907, 6.534]], "Sb": [[0.853, 9.15, 9.413], [6.936, 7.084, 10.207], [11.837, 4.395, 11.905], [10.032, 9.603, 5.438], [12.496, 4.344, 2.026], [5.875, 13.462, 0.329], [3.141, 7.328, 5.207], [4.056, 11.829, 7.177], [10.788, 8.39, 10.775], [8.07, 9.95, 8.697], [8.4, 5.524, 2.947], [1.32, 0.658, 3.238], [2.367, 3.21, 1.209], [1.075, 8.444, 12.298]], "Se": [[6.119, 5.913, 8.032], [9.011, 10.169, 11.174], [11.088, 13.104, 1.056], [7.657, 10.587, 5.483], [6.89, 12.231, 8.782], [5.751, 10.404, 11.87], [12.996, 13.008, 8.446], [1.198, 5.971, 6.281], [12.95, 12.253, 11.892], [1.144, 2.159, 7.238], [4.488, 10.469, 4.916], [11.585, 11.498, 4.531], [4.562, 9.715, 1.837], [10.133, 1.165, 4.266], [13.157, 5.915, 10.261], [0.051, 5.106, 13.535], [5.128, 1.991, 9.242], [2.846, 12.898, 10.068], [11.767, 6.738, 2.942], [0.566, 1.362, 0.827], [10.504, 10.399, 7.909], [5.861, 2.309, 13.332], [10.304, 6.945, 12.983], [9.904, 4.873, 4.94], [1.607, 12.209, 6.293], [12.811, 9.822, 1.014], [4.236, 3.854, 5.882], [9.413, 6.567, 9.551], [13.319, 2.272, 10.81], [6.632, 7.254, 0.382], [12.224, 5.049, 8.293], [7.078, 7.356, 4.252], [1.12, 8.723, 4.355], [6.87, 3.416, 3.422], [10.992, 1.749, 7.61], [1.052, 4.175, 3.302], [2.758, 4.87, 9.583], [9.36, 9.561, 1.971], [3.675, 6.173, 2.862], [5.393, 0.082, 5.708], [1.669, 11.905, 2.423], [3.402, 9.249, 9.183], [2.191, 10.672, 12.874], [9.563, 2.581, 0.609], [8.958, 2.829, 10.606], [3.721, 1.555, 2.7], [3.333, 7.162, 12.385], [7.824, 2.64, 7.131], [6.066, 4.995, 11.554], [7.913, 13.178, 12.386], [7.306, 13.339, 2.505]]}}, "run_times": ["a learned potential's quench at 0.5 K/ps in LAMMPS, 4 melts to a run, 4 runs (400 atoms): 5,108 to 6,836 s each on 4 vCPUs (AMD EPYC).", "a learned potential's quench of 6 small cells in LAMMPS (81 atoms): 241 s on 4 vCPUs (AMD EPYC).", "r²SCAN-D3 relaxation, 6 runs (81 to 82 atoms): 134 to 763 s each on 16 vCPUs (AMD EPYC, Intel Xeon).", "r²SCAN-D3 single point, 6 runs (81 to 82 atoms): 11 to 64 s each on 16 vCPUs (AMD EPYC, Intel Xeon).", "HSE06 single point, 6 runs (81 to 82 atoms): 29 to 91 s each on 16 vCPUs (AMD EPYC, Intel Xeon)."]}